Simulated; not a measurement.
{"material": "R-3m CaCN₂(01-12) on F-43m CdTe(110)", "family": "junctions of semiconductors and insulators", "design": {"substrate": "CdTe", "film": "CaCN2", "fit": 1}, "method": "One abrupt interface between two stoichiometric slabs in vacuum, at 0 K, with the film strained to the substrate. Indices are on the axes of each space group's standard setting. Each crystal was relaxed beforehand in r²SCAN+rVV10 in VASP. The learned potential PET-MAD ranked its faces and endings, and with D3 chose the arrangement, and but for magnetic metals and some other magnets set the film's thinning and inner displacements and each slab's far face, which DFT holds as they are. r²SCAN+rVV10 in our DFT code (PAW, 480 eV, dipole correction) relaxed up to 6 Å on each side of the interface, and the same atoms of each slab alone, for up to three pairs of endings. The values are those of the pair with the highest work of separation less the cost of its two cuts, which is the potential's less what the bare slabs gain in DFT. Band edges are those of the unstrained bulk crystals in HSE06, plus any spin–orbit shift from r²SCAN in VASP, lined up by the atoms' potentials in each slab's middle, and followed to the interface along any field there.", "check_against_measurements": {"summary": "The valence offsets were compared with published measurements on 103 pairs, whatever face was measured, and the conduction offsets on 40, many of them derived from measured gaps. They were 0.91 and 0.93 eV off (root mean square). Half of the valence offsets were within 0.38 eV, but 19 missed by over 1 eV, and the worst by 3.9 eV. Sorted afterwards, those with a face that is said to be made neutral by a partly filled plane, or with a warning of a field, did no better than predicting no change, and those with a gap of over 6 eV were about 1.2 eV off. The work and the dipole are unchecked. About a fifth of the library was added after this comparison: most of its magnets, ordered alloys and semimetals, every crystal of over 24 atoms, and those with Pr, Nd or a noble gas.", "properties": {"valence offset": {"bar": "missed, with a mean error in a change of 0.92 eV, against a bar of 0.35 and 1.76 for predicting no change", "least_change_taken_as_resolved": "0.95 eV"}, "conduction offset": {"bar": "missed, with a mean error in a change of 0.70 eV, against a bar of 0.35 and 1.42 for predicting no change", "least_change_taken_as_resolved": "0.95 eV"}}}, "known_limit": "Our DFT code often warns that a k-mesh, which is shifted off Γ, lacks the crystal's symmetry. For 107 bulk crystals with that warning, the HSE06 gaps were within 0.1 eV of VASP's. Its effect on the slabs is untested.", "warnings": ["Nothing tests how far the two crystals would react in time, or whether this interface could be grown. Other faces, endings or oxygen contents can give very different values."], "substrate": {"formula": "CdTe", "space_group": "F-43m", "lattice_lengths_A": [6.527, 6.527, 6.527], "face": "(110)", "cells_in_the_ending": 1, "outer_planes_before_relaxing": "CdTe, CdTe at 2.3 Å", "on_the_relaxed_bare_face": "each element's outermost atom lies at a depth of 0.0 Å for Te and 0.8 Å for Cd", "hse06_gap_eV": 1.29, "r2scan_rvv10_gap_without_spin_orbit_coupling_eV": 1.17, "spin_orbit_coupling_included": true, "bare_ionisation_energy_eV": 5.46, "bare_electron_affinity_eV": 4.17}, "film": {"formula": "CaCN2", "space_group": "R-3m", "lattice_lengths_A": [3.667, 3.667, 14.834], "face": "(01-12)", "cells_in_the_ending": 1, "outer_planes_before_relaxing": "N, CaC at 0.5 Å, N at 1.0 Å, N at 2.9 Å", "on_the_relaxed_bare_face": "each element's outermost atom lies at a depth of 0.0 Å for N, 0.4 Å for C and 0.4 Å for Ca", "note": "The lattice lengths are the unstrained crystal's, and the bare levels the strained film's.", "hse06_gap_eV": 4.85, "r2scan_rvv10_gap_without_spin_orbit_coupling_eV": 3.92, "spin_orbit_coupling_included": false, "bare_ionisation_energy_eV": 5.39, "bare_electron_affinity_eV": 0.54}, "fit": "3 cells of CaCN₂(01-12) on 2 of CdTe(110), with [20-2-1] along [001], in 60.2 Å² and 124 atoms; the film is strained by +2.8% and −0.9% in the plane and −0.1% along its normal", "values": {"valence_offset_eV": -0.71, "conduction_offset_eV": 2.85, "work_of_separation_J_per_m2": 0.32, "shortest_distance_across_A": 2.34, "interface_dipole_eV": -0.78, "alignment": "straddling (type I), with the lower conduction edge in CdTe and the higher valence edge in CdTe"}, "standard_errors": {}, "definitions": {"valence_offset_eV": "The film's valence edge less the substrate's.", "conduction_offset_eV": "The film's conduction edge less the substrate's.", "work_of_separation_J_per_m2": "The energy to part the interface into two relaxed slabs, with the film still strained.", "shortest_distance_across_A": "The shortest distance between an atom of the substrate and one of the film.", "interface_dipole_eV": "How far joining raises the film's levels against the substrate's, from where a common vacuum level puts them."}, "search": ["the learned potential PET-MAD, with D3's dispersion, relaxed 32 placings, and has a work of separation of 0.35 J/m² for this one", "CdTe ends, before relaxing and in one cell of its face, in CdTe, CdTe at 2.3 Å", "CaCN₂ ends, before relaxing and in one cell of its face, in N, CaC at 0.5 Å, N at 1.0 Å, N at 2.9 Å"], "other_endings": [], "bonding": "shortest distance across 2.34 Å (N–Cd, the film's atom first); contacts within 1.17 times their covalent radii and 0.7 Å of both atoms' shortest: N–Cd 1.7 per nm² at 2.34 Å, Ca–Te 3.3 per nm² at 3.31–3.40 Å", "structure": {"cell_A": [[0.0, 6.527, 0.0], [-9.23, 0.0, 0.0], [0.0, 0.0, 56.0]], "symbols": "Cd Te Cd Te Cd Te Cd Te Cd Te Cd Te Cd Te Cd Te Cd Te Cd Te Cd Te Cd Te Cd Te Cd Te Cd Te Cd Te Cd Te Cd Te Cd Te Cd Te N Ca C N N Ca C N N Ca C N N Ca C N N Ca C N N Ca C N N Ca C N N Ca C N N Ca C N N Ca C N N Ca C N N Ca C N N Ca C N N Ca C N N Ca C N N Ca C N N Ca C N N Ca C N N Ca C N N Ca C N N Ca C N", "substrate_atoms": 40, "positions_from_the_learned_potential_A": [[-2.31, 3.73, 7.88], [-4.62, 5.04, 7.07], [-4.62, 6.46, 9.49], [-2.31, 1.58, 9.62], [-2.31, 3.26, 11.88], [-4.62, 4.9, 11.88], [-4.62, 6.53, 14.19], [-2.31, 1.63, 14.19], [-2.31, 3.26, 16.5], [-4.62, 4.9, 16.5], [-4.62, 0.0, 18.81], [-2.31, 1.63, 18.81], [-2.31, 3.26, 21.12], [-4.62, 4.9, 21.12], [-4.62, 0.0, 23.42], [-2.31, 1.63, 23.42], [-2.41, 3.34, 25.66], [-4.67, 4.98, 25.8], [-4.51, 0.14, 28.06], [-2.3, 1.88, 28.01], [-6.93, 3.73, 7.88], [-0.0, 5.04, 7.07], [-0.0, 6.46, 9.49], [-6.93, 1.58, 9.62], [-6.92, 3.26, 11.88], [0.0, 4.9, 11.88], [-9.23, 6.53, 14.19], [-6.92, 1.63, 14.19], [-6.92, 3.26, 16.5], [-9.23, 4.9, 16.5], [0.0, 0.0, 18.81], [-6.92, 1.63, 18.81], [-6.92, 3.26, 21.12], [0.0, 4.9, 21.12], [0.0, 0.0, 23.42], [-6.92, 1.63, 23.42], [-6.85, 3.19, 25.81], [-9.22, 4.82, 25.67], [-0.01, 0.47, 27.38], [-6.91, 1.68, 28.17], [-4.05, 6.19, 48.93], [-1.68, 6.1, 48.49], [-4.72, 0.61, 48.56], [-2.33, 3.74, 48.17], [-1.8, 6.26, 46.1], [-2.45, 3.92, 45.68], [-2.45, 0.66, 45.64], [-6.19, 5.94, 45.18], [-2.67, 4.2, 43.23], [-3.28, 1.89, 42.74], [-3.28, 5.15, 42.74], [-3.9, 6.1, 42.25], [-3.49, 2.1, 40.31], [-4.11, 6.31, 39.82], [-1.03, 5.23, 39.82], [-4.72, 4.0, 39.33], [-4.32, 0.0, 37.39], [-1.85, 6.39, 36.9], [-4.93, 0.95, 36.9], [-2.47, 4.07, 36.42], [-2.02, 0.15, 34.45], [-2.68, 4.33, 33.96], [-2.68, 1.07, 33.98], [-6.38, 6.35, 33.51], [-2.84, 4.58, 31.37], [-3.44, 2.16, 31.1], [-3.52, 5.44, 30.83], [-4.22, 6.33, 30.34], [-7.13, 4.01, 48.93], [-4.76, 3.92, 48.49], [-7.8, 4.96, 48.56], [-5.4, 1.57, 48.17], [-4.88, 4.09, 46.1], [-5.53, 1.75, 45.68], [-5.53, 5.02, 45.64], [-0.03, 3.77, 45.18], [-5.75, 2.03, 43.23], [-6.36, 6.24, 42.74], [-6.36, 2.97, 42.74], [-6.97, 3.92, 42.25], [-6.57, 6.45, 40.31], [-7.18, 4.14, 39.82], [-4.11, 3.05, 39.82], [-7.8, 1.82, 39.33], [-7.39, 4.35, 37.39], [-4.93, 4.21, 36.9], [-8.01, 5.3, 36.9], [-5.54, 1.9, 36.42], [-5.09, 4.5, 34.46], [-5.75, 2.16, 33.98], [-5.74, 5.43, 33.99], [-0.27, 4.18, 33.59], [-5.81, 2.34, 31.53], [-6.57, 0.03, 31.1], [-6.5, 3.31, 31.16], [-7.18, 4.25, 30.82], [-0.98, 1.83, 48.93], [-7.84, 1.75, 48.49], [-1.65, 2.78, 48.56], [-8.48, 5.92, 48.17], [-7.95, 1.91, 46.1], [-8.61, 6.1, 45.68], [-8.61, 2.84, 45.64], [-3.11, 1.59, 45.18], [-8.82, 6.38, 43.23], [-0.2, 4.06, 42.74], [-0.21, 0.8, 42.74], [-0.82, 1.75, 42.25], [-0.42, 4.28, 40.31], [-1.03, 1.96, 39.82], [-7.18, 0.87, 39.82], [-1.64, 6.17, 39.33], [-1.24, 2.18, 37.39], [-8.01, 2.04, 36.9], [-1.85, 3.13, 36.9], [-8.62, 6.25, 36.42], [-8.18, 2.31, 34.46], [-8.81, 6.49, 33.99], [-8.84, 3.24, 34.02], [-3.34, 1.99, 33.51], [-8.94, 0.06, 31.5], [-0.32, 4.29, 31.2], [-0.4, 1.08, 31.32], [-1.07, 2.07, 31.16]], "relaxed_positions_A": [[-2.31, 3.73, 7.88], [-4.62, 5.04, 7.07], [-4.62, 6.46, 9.49], [-2.31, 1.58, 9.62], [-2.31, 3.26, 11.88], [-4.62, 4.9, 11.88], [-4.62, 6.53, 14.19], [-2.31, 1.63, 14.19], [-2.31, 3.26, 16.5], [-4.62, 4.9, 16.5], [-4.62, 0.0, 18.81], [-2.31, 1.63, 18.81], [-2.31, 3.26, 21.12], [-4.62, 4.9, 21.12], [-4.62, 0.0, 23.42], [-2.31, 1.63, 23.42], [-2.39, 3.33, 25.66], [-4.65, 4.97, 25.8], [-4.5, 0.16, 28.05], [-2.27, 1.88, 28.02], [-6.93, 3.73, 7.88], [-0.0, 5.04, 7.07], [-0.0, 6.46, 9.49], [-6.93, 1.58, 9.62], [-6.92, 3.26, 11.88], [0.0, 4.9, 11.88], [-9.23, 6.53, 14.19], [-6.92, 1.63, 14.19], [-6.92, 3.26, 16.5], [-9.23, 4.9, 16.5], [0.0, 0.0, 18.81], [-6.92, 1.63, 18.81], [-6.92, 3.26, 21.12], [0.0, 4.9, 21.12], [0.0, 0.0, 23.42], [-6.92, 1.63, 23.42], [-6.84, 3.19, 25.8], [-9.2, 4.83, 25.69], [0.02, 0.46, 27.43], [-6.89, 1.7, 28.18], [-4.07, 6.2, 48.87], [-1.7, 6.12, 48.44], [-4.73, 0.63, 48.5], [-2.34, 3.76, 48.12], [-1.81, 6.28, 46.04], [-2.46, 3.94, 45.62], [-2.47, 0.68, 45.58], [-6.2, 5.96, 45.12], [-2.68, 4.22, 43.17], [-3.29, 1.91, 42.68], [-3.29, 5.17, 42.68], [-3.91, 6.12, 42.19], [-3.5, 2.12, 40.25], [-4.12, 6.33, 39.77], [-1.04, 5.24, 39.77], [-4.73, 4.02, 39.28], [-4.33, 0.02, 37.34], [-1.86, 6.41, 36.85], [-4.94, 0.97, 36.85], [-2.48, 4.09, 36.36], [-2.03, 0.14, 34.41], [-2.69, 4.34, 33.93], [-2.7, 1.07, 33.97], [-6.39, 6.38, 33.5], [-2.84, 4.57, 31.39], [-3.44, 2.14, 31.11], [-3.53, 5.43, 30.85], [-4.22, 6.32, 30.34], [-7.14, 4.03, 48.87], [-4.77, 3.94, 48.44], [-7.81, 4.98, 48.5], [-5.41, 1.59, 48.12], [-4.89, 4.11, 46.04], [-5.54, 1.77, 45.62], [-5.54, 5.03, 45.58], [-0.04, 3.79, 45.12], [-5.76, 2.04, 43.17], [-6.37, 6.26, 42.68], [-6.37, 2.99, 42.68], [-6.98, 3.94, 42.19], [-6.58, 6.47, 40.25], [-7.19, 4.16, 39.77], [-4.12, 3.07, 39.77], [-7.81, 1.84, 39.28], [-7.4, 4.37, 37.34], [-4.94, 4.23, 36.85], [-8.02, 5.32, 36.85], [-5.55, 1.92, 36.36], [-5.1, 4.51, 34.42], [-5.76, 2.17, 33.95], [-5.75, 5.44, 33.96], [-0.28, 4.21, 33.57], [-5.81, 2.31, 31.52], [-6.57, 0.0, 31.1], [-6.5, 3.29, 31.2], [-7.19, 4.24, 30.89], [-0.99, 1.85, 48.87], [-7.85, 1.77, 48.44], [-1.66, 2.8, 48.5], [-8.49, 5.94, 48.12], [-7.97, 1.93, 46.04], [-8.62, 6.12, 45.62], [-8.62, 2.86, 45.58], [-3.12, 1.61, 45.12], [-8.83, 6.4, 43.17], [-0.22, 4.08, 42.68], [-0.22, 0.82, 42.68], [-0.83, 1.76, 42.19], [-0.43, 4.3, 40.25], [-1.04, 1.98, 39.77], [-7.19, 0.89, 39.77], [-1.65, 6.19, 39.28], [-1.25, 2.2, 37.34], [-8.02, 2.06, 36.85], [-1.86, 3.15, 36.85], [-8.63, 6.27, 36.36], [-8.19, 2.32, 34.42], [-8.83, 6.52, 33.95], [-8.85, 3.26, 34.0], [-3.37, 2.0, 33.52], [-8.94, 0.05, 31.45], [-0.32, 4.28, 31.17], [-0.4, 1.07, 31.33], [-1.08, 2.07, 31.24]], "largest_force_eV_per_A": 0.042}, "run_times": ["structure search with the learned potential PET-MAD and D3 (124 atoms): 299 s on 16 vCPUs (Intel Xeon).", "r²SCAN+rVV10 potentials and edges of a bulk crystal in our DFT code, 2 runs (2 to 4 atoms): 4 to 5 s each on 16 vCPUs (AMD EPYC).", "HSE06 band edges of a bulk crystal in our DFT code, 2 runs (2 to 4 atoms): 8 to 9 s each on 16 vCPUs (AMD EPYC, Intel Xeon).", "r²SCAN+rVV10 relaxation of a slab in our DFT code, 3 runs (40 to 124 atoms): 38 to 400 s each on 16 vCPUs (AMD EPYC).", "r²SCAN+rVV10 single point of a slab in our DFT code, 3 runs (40 to 124 atoms): 24 to 158 s each on 16 vCPUs (AMD EPYC)."]}